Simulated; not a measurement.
{"formula": "Ni3CuSi6", "space_group": "R-3m", "property": "plasma frequency and Fermi velocity", "method": {"name": "r²SCAN", "program": "The DFT code and BoltzTraP2 26.3.1", "known_error": "In our tests on 28 metals, its plasma frequencies missed the measured ones by 13% in the median and were mostly too high, most of all in the magnets Fe and FeSn, at 1.7 and 2.6 times the measured."}, "notes": ["BoltzTraP2 interpolated the bands from 160 irreducible k-points. The sums over the Fermi surface are at 300 K, without spin–orbit coupling. The plasma frequency is Drude's, unscreened. All electrons are taken to have one mean free path λ, which isn't calculated. Correlations that make electrons heavier are left out."], "structure": {"cell": {"a": 3.722, "c": 32.752}, "sites": [["Ni", "3a", 0, 0, 0], ["Ni", "6c", 0, 0, 0.4277], ["Cu", "3b", 0, 0, 0.5], ["Si", "6c", 0, 0, 0.0719], ["Si", "6c", 0, 0, 0.2093], ["Si", "6c", 0, 0, 0.3585]], "relaxed_in": "r²SCAN", "starting_structure": "a guess, made by putting other elements into another crystal's structure, and relaxing or resizing it with learned potentials"}, "values": {"plasma_frequency_eV": 5.62, "rms_fermi_velocity_1e5_m_per_s": 9.95, "resistivity_times_mean_free_path_1e-16_ohm_m2": 15.7, "lowest_plasma_frequency_eV": 3.12, "highest_plasma_frequency_eV": 6.52, "resistivity_times_mean_free_path_along_best_axis_1e-16_ohm_m2": 11.7, "resistivity_times_mean_free_path_along_worst_axis_1e-16_ohm_m2": 48.8}, "ground_state": {"method": "r²SCAN", "program": "dft", "energy_above_hull_meV_per_atom": 12, "magnetic_order": "none"}, "notes_on_the_results": {"notes": ["The plasma frequency is 6.52 eV in the ab plane and 3.12 along c, with a root mean square of 5.62. On their own k-mesh, these sums have 0.16 states per eV and atom at the Fermi level.", "The resistivity times λ is 11.7 × 10⁻¹⁶ Ω m² in the ab plane and 48.8 along c, with a harmonic mean of 15.7."]}, "run_times": {"this_property": ["r²SCAN single point with band energies (10 atoms, 432 k-points, bands at 72 k-points): 16 s on 4 vCPUs (AMD EPYC).", "r²SCAN single point with band energies, 2 runs (10 atoms, 432 k-points): 5 s (bands at 160 k-points) and 10 s (bands at 320 k-points) on 16 vCPUs (AMD EPYC).", "BoltzTraP2, band interpolation and Boltzmann transport, 2 runs (10 atoms, 8 bands): 10 s (160 irreducible k-points) and 14 s (72 irreducible k-points) on 4 vCPUs (AMD EPYC).", "Together these used 6.7 vCPU-minutes."]}}